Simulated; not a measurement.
{"series": "Pairs of N on a site of C with a defect on a site of C in 3C-SiC, at the charge +1", "what_changes": "the partner", "about": "These values are gathered from the members' own records, and the series may have further members that aren't given here. A pair of members is compared in the methods that have both. The methods disagree on it if two put it in opposite orders, each by more than any stated margin, and it's otherwise too close to tell if one is within that margin. Signs are counted likewise. A percentage is null where the mean size is within the margin. Agreement between methods doesn't show that they're right.", "quantities": [{"quantity": "the relaxation volume with the Fermi level tied to the conduction band's edge, in Å³", "methods_and_checks": ["Plane-wave PAW DFT, from supercells' stresses, with each method on its own lattice. Against measurements, and as a share of their mean size, HSE06 missed the volumes of 12 dopants in Si, Ge, GaAs and diamond by 20% on average, the pressure shifts of 16 levels in Si, Ge, GaAs and InP by 19%, and the traceless dipoles of 6 defects in Si and diamond by 26%, with every clear sign right. Most of those levels' shifts are largely the band's own. No other host was checked, and so no oxide or nitride."], "members": [{"member": "B on a site of C", "HSE06": 1.5, "DD-r²SCAN": 1.6, "r²SCAN": 1.7}, {"member": "a vacancy of C", "HSE06": -5.6, "DD-r²SCAN": -5.3, "r²SCAN": -5.1}], "agreement": {"margin": 0.7, "all methods": {"on_each_member's_sign": {"agree": 2, "disagree": 0}, "on_each_pair's_order": {"agree": 1, "disagree": 0}}, "DD-r²SCAN against HSE06": {"on_each_member's_sign": {"agree": 2, "disagree": 0}, "on_each_pair's_order": {"agree": 1, "disagree": 0}, "mean_difference": 0.2, "mean_absolute_difference_as_percent_of_the_mean_size": 5.6, "mean_absolute_difference_in_changes_between_members_as_percent_of_their_mean_size": 2.8}, "r²SCAN against HSE06": {"on_each_member's_sign": {"agree": 2, "disagree": 0}, "on_each_pair's_order": {"agree": 1, "disagree": 0}, "mean_difference": 0.35, "mean_absolute_difference_as_percent_of_the_mean_size": 9.9, "mean_absolute_difference_in_changes_between_members_as_percent_of_their_mean_size": 4.2}}}]}